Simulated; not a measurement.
{"formula": "InTaF6", "space_group": "P1", "property": "elastic stiffness", "method": {"name": "r²SCAN, from the stresses under small strains with the atoms relaxed, at 0 K", "program": "dft", "known_error": "In our tests of r²SCAN on semiconductors and insulators without moments, the bulk modulus was typically 6% from the measured one (167 crystals), and the shear modulus 4%, mostly too high (57)."}, "notes": ["The values leave out spin–orbit coupling.", "The remaining notes are on the crystal's structure and ground state.", "The gap of a halide in r²SCAN is typically 25 to 35% too narrow, by our tests.", "With spin–orbit coupling a gap in r²SCAN is usually too narrow, so it needn't be nearer the real one than the gap without."], "caution": "Some of these results are doubtful; see the notes after them.", "values": {"bulk_modulus_GPa": null, "shear_modulus_GPa": null, "young_modulus_GPa": null, "poisson_ratio": null, "elastically_stable": null, "elastic_constants_GPa": null, "density_g_per_cm3": 5.21}, "structure": {"cell": {"a": 5.101, "b": 5.101, "c": 5.106, "alpha": 95.93, "beta": 95.88, "gamma": 95.68}, "sites": [["In", "1a", 0, 0, 0], ["Ta", "1a", 0.5097, 0.5145, 0.4759], ["F", "1a", 0.1985, 0.3135, 0.5531], ["F", "1a", 0.3128, 0.6034, 0.1644], ["F", "1a", 0.4264, 0.8262, 0.6745], ["F", "1a", 0.597, 0.2031, 0.2762], ["F", "1a", 0.7113, 0.4345, 0.787], ["F", "1a", 0.8211, 0.7119, 0.3859]], "relaxed_in": "r²SCAN", "starting_structure": "a guess, made by putting other elements into another crystal's structure, and relaxing or resizing it with learned potentials"}, "ground_state": {"method": "r²SCAN", "program": "dft", "energy_above_hull_meV_per_atom": 0, "magnetic_order": "none"}, "notes_on_the_results": {"notes": ["A strain of about 1% moves atoms by up to 0.21 Å, too far for the stresses to be taken as linear in it, so there are no reliable elastic constants. The crystal is very soft along that motion, or unstable. Atoms of the site In move furthest, one of them roughly along [20−1], under the strain ε₆ = −1.5% (x along a and y in the plane of a and b).", "A linear fit to the stresses all the same gives, in GPa, C₁₁ = 22.0, C₁₂ = 8.9, C₁₃ = 8.0, C₂₂ = 21.1, C₂₃ = 7.9, C₃₃ = 19.3, C₄₄ = 6.9, C₅₅ = 6.9, C₆₆ = 6.9, C₁₄ = 1.3, C₁₅ = −0.6, C₁₆ = −2.2, C₂₄ = −0.7, C₂₅ = 1.7, C₂₆ = −1.5, C₃₄ = 0.2, C₃₅ = −0.6, C₃₆ = 1.4, C₄₅ = 1.7, C₄₆ = 1.4, C₅₆ = 1.0 (atoms relaxed under strains of about 1%, x along a and y in the plane of a and b). Hill's mean of those gives a bulk modulus of 12.4 GPa and a shear modulus of 6.3 GPa. These numbers may be far off, and don't count as results."]}, "run_times": {"this_property": ["r²SCAN relaxation in a fixed cell for the elastic constants, 12 runs (8 atoms, 150 k-points): from 17 s (7 steps) to 69 s (10 steps) on 16 vCPUs (Intel Xeon), summing to 6.1 min."]}}